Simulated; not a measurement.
{"property": "segregation of a dopant, solute or vacancy to a planar fault", "host": "AlN", "host_structure": "wurtzite", "fault": "I1 stacking fault on (0 0 0 1)", "guest": "As on a site of N, neutral", "series": ["Guests on sites of N at the I1 stacking fault on (0 0 0 1) in wurtzite AlN"], "definition": "A segregation energy is that of the cell with the guest at a site, less that with it at the reference, 13.4 Å from the fault's middle. A negative one means that the fault binds the guest. The record is for this charge alone, which needn't be the stable one.", "method": "r²SCAN, with plane waves and PAW, in a fixed periodic cell of 264 sites, in which the faults lie 27 Å apart and the guest 10.8 Å from its images. The learned potential PET-MAD, which knows no charge, relaxed 24 starts, with the guest or its neighbours pushed off each site. r²SCAN relaxed every atom, from each ideal site, shaken and without symmetry. The plane waves faded out smoothly about a cutoff of 510 eV, with Gaussian smearing of 0.01 eV, and energies are taken to zero width. The k-mesh was 2×2×1, shifted off Γ. The DFT code's search for lower electronic states ran on each final structure, and included magnetic ones. HSE06 and PBEsol repeated the main sites as single points on r²SCAN's structures, at 480 and 480 eV. The structures were scaled by 1.002 for PBEsol, which brings the pure host to that functional's own volume. There is no spin–orbit coupling, and no vibration or temperature. Neighbours are listed out to 2.30 Å, or to 1.22 times the nearest one's distance if that is more.", "known_errors": "No segregation energy has been checked against a measurement. Wider or longer cells moved ten guests' energies by 0.003 eV (3%) on average, and at most by 0.019. A search with about three times the starts, and harder shakes, changed one of 32 cases drawn at random by over 0.01 eV: an interstitial H, by 0.08. None of those guests had a lone pair.", "segregation_energy_on_the_site_nearest_the_fault's_middle_eV": {"r2SCAN": -0.252, "HSE06": -0.262, "PBEsol": -0.236}, "agreement": "The methods agree on the sign. They span 0.026, or 10% of their mean size.", "sites": [{"height_ang": 0.95, "segregation_energy_eV": {"r2SCAN": -0.252, "HSE06": -0.262, "PBEsol": -0.236}, "r2SCAN": {"without_the_guest": {"stacking": "cubic", "neighbours_ang": "3 Al at 1.893, 1 Al at 1.911", "bader_charge_e": -2.5}, "neighbours_ang": "3 Al at 2.232, 1 Al at 2.267", "move_off_the_site_ang": 0.07, "bader_charge_e": -2.3, "gap_on_a_mesh_that_misses_the_band_edges_eV": 4.08}}, {"height_ang": -1.55, "segregation_energy_eV": {"r2SCAN": -0.083, "HSE06": -0.092, "PBEsol": -0.079}, "r2SCAN": {"without_the_guest": {"stacking": "hexagonal", "neighbours_ang": "3 Al at 1.889, 1 Al at 1.899", "bader_charge_e": -2.5}, "neighbours_ang": "3 Al at 2.226, 1 Al at 2.269", "move_off_the_site_ang": 0.03, "bader_charge_e": -2.3, "gap_on_a_mesh_that_misses_the_band_edges_eV": 3.92}}, {"height_ang": 3.45, "segregation_energy_eV": {"r2SCAN": 0.062}, "r2SCAN": {"without_the_guest": {"stacking": "hexagonal", "neighbours_ang": "3 Al at 1.889, 1 Al at 1.898", "bader_charge_e": -2.5}, "neighbours_ang": "3 Al at 2.226, 1 Al at 2.246", "move_off_the_site_ang": 0.01, "bader_charge_e": -2.32, "gap_on_a_mesh_that_misses_the_band_edges_eV": 4.37}}, {"height_ang": -4.04, "segregation_energy_eV": {"r2SCAN": 0.003}, "r2SCAN": {"without_the_guest": {"stacking": "hexagonal", "neighbours_ang": "3 Al at 1.889, 1 Al at 1.898", "bader_charge_e": -2.5}, "neighbours_ang": "3 Al at 2.228, 1 Al at 2.266", "move_off_the_site_ang": 0.05, "bader_charge_e": -2.31, "gap_on_a_mesh_that_misses_the_band_edges_eV": 4.16}}, {"height_ang": -11.52, "segregation_energy_eV": {"r2SCAN": 0.0}, "r2SCAN": {"without_the_guest": {"stacking": "hexagonal", "neighbours_ang": "3 Al at 1.889, 1 Al at 1.898", "bader_charge_e": -2.5}, "neighbours_ang": "3 Al at 2.228, 1 Al at 2.266", "move_off_the_site_ang": 0.05, "bader_charge_e": -2.31, "gap_on_a_mesh_that_misses_the_band_edges_eV": 4.32}}, {"height_ang": 13.41, "role": "the reference", "stands_at_eV": 0.0, "r2SCAN": {"without_the_guest": {"stacking": "hexagonal", "neighbours_ang": "3 Al at 1.889, 1 Al at 1.898", "bader_charge_e": -2.5}, "neighbours_ang": "3 Al at 2.228, 1 Al at 2.266", "move_off_the_site_ang": 0.05, "bader_charge_e": -2.31, "gap_on_a_mesh_that_misses_the_band_edges_eV": 4.35}}], "change_in_the_fault's_energy_for_each_percent_of_those_sites_mJ_per_m2": {"about": "It's an estimate for dilute guests spread at random, with no segregation. One part sums the energies on the 4 atomic planes of N nearest the fault, and is uncertain by about 0.4, from the reference alone. The other is from the fault's own stress, as each per cent changes the lattice by +0.284%, taken as alike along all axes.", "r2SCAN": -0.9, "its_parts": {"from_the_sites": -5.2, "from_the_lattice": 4.3}}, "relaxation_volume_at_the_reference_from_the_cell's_pressure_r2SCAN_ang3": 17.8, "clean_fault_r2SCAN": {"energy_mJ_per_m2": 105, "expansion_along_the_normal_ang": 0.036, "volume_for_each_site_ang3": 10.42}, "perfect_crystal_r2SCAN": {"space_group": "P6_3mc (186)", "unstrained_cell_to_which_the_indices_refer": {"a_ang": 3.107, "b_ang": 3.107, "c_ang": 4.979, "alpha": 90.0, "beta": 90.0, "gamma": 120.0}, "bulk_modulus_at_fixed_shape_and_sites_GPa": 211, "unstrained_gap_eV": 4.91}, "structures_r2SCAN": {"about": "The atoms are those nearest the guest, in Å from it, with z along the fault's normal.", "cell_ang": [[9.321, -5.382, 0.0], [0.0, 10.763, 0.0], [-1.554, 0.897, 27.42]], "at_a_height_of_0.95_ang": ["As 0.000 0.000 0.000", "Al -1.813 1.047 0.774", "Al 1.813 1.047 0.774", "Al 0.000 -2.094 0.774", "Al 0.000 0.000 -2.267", "Al 0.000 0.000 3.102", "N 0.000 1.861 -2.538", "N -1.611 -0.930 -2.538", "N 1.611 -0.930 -2.538", "N 1.607 2.771 0.074", "N 3.203 0.006 0.074", "N -1.596 -2.777 0.074", "N 1.596 -2.777 0.074", "N -3.203 0.006 0.074", "N -1.607 2.771 0.074", "N -1.612 0.931 2.646", "N 1.612 0.931 2.646", "N 0.000 -1.862 2.646"], "at_the_reference": ["As 0.000 0.000 0.000", "Al -1.813 -1.047 0.762", "Al 0.000 2.093 0.762", "Al 1.813 -1.047 0.762", "Al 0.000 0.000 -2.266", "Al 0.000 0.000 3.083", "N 1.608 -0.928 -2.560", "N -1.608 -0.928 -2.560", "N 0.000 1.857 -2.560", "N 1.584 2.780 0.050", "N 3.199 -0.018 0.050", "N -1.616 -2.761 0.050", "N 1.616 -2.761 0.050", "N -3.199 -0.018 0.050", "N -1.584 2.780 0.050", "N 0.000 1.862 2.627", "N -1.612 -0.931 2.627", "N 1.613 -0.931 2.627"]}, "run_times": ["r²SCAN relaxation of the perfect crystal, in the DFT code (4 atoms): 10 s on 8 vCPUs (AMD EPYC).", "r²SCAN relaxation of a fault, with single points of it and of the perfect crystal, in the DFT code (22 atoms): 43 s on 16 vCPUs (AMD EPYC).", "a search of a guest's sites and forms on the learned potential PET-MAD (264 atoms): 226 s on 16 vCPUs (AMD EPYC).", "r²SCAN runs of the wide cell without a guest, in the DFT code, 2 runs (264 atoms): 18 to 72 s each on 16 vCPUs (AMD EPYC).", "r²SCAN relaxation and single point of a guest at one site, in the DFT code, 6 runs (264 atoms): 171 to 1,156 s each on 16 vCPUs (AMD EPYC, Intel Xeon).", "HSE06 single points on r²SCAN's structures, in the DFT code (264 atoms): 3,004 s on 32 vCPUs (AMD EPYC 9755).", "PBEsol search for the perfect crystal's volume, in the DFT code (4 atoms): 4 s on 8 vCPUs (AMD EPYC).", "PBEsol single points on r²SCAN's structures, in the DFT code, 3 runs (264 atoms): 106 to 195 s each on 16 vCPUs (AMD EPYC, Intel Xeon)."]}